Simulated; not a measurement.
{"material": "amorphous Si₆₆Y₂₃La₁₁ oxide", "family": "silicate, aluminate and oxynitride glasses", "design": {"Al": 0, "Mg": 0, "Sr": 0, "La": 11, "Y": 23, "Sc": 0, "Ta": 0, "Ti": 0, "nitrogen": 0}, "nominal_atomic_percent": {"Si": 23.32, "Y": 8.13, "La": 3.89, "O": 64.66}, "method": "One small cell of this glass, which a learned potential quenched from the melt. r²SCAN in the DFT code relaxed the atoms without spin, in a cell whose volume the potential had set, and HSE06 was run on the result. A gap lies between a cell's highest filled and lowest empty levels at Γ, so tail and defect states count. The formation energy is from the elements' crystals and O₂ and N₂ molecules, with no correction. The quench is many orders of magnitude faster than any real melt's, and the glass has no hydrogen or pores, so a deposited film may be denser or lighter. This composition may crystallise or unmix when it is really melted.", "check_against_measurements": "None of these values has been checked against measurements.", "atoms_in_the_cell": {"La": 3, "O": 53, "Si": 19, "Y": 7}, "shows_crystalline_order": false, "formation_energy_ev_per_atom": -3.192, "r2scan_gap_ev": 4.591, "hse06_gap_ev": 5.721, "relaxation": {"converged": true, "steps": 7, "energy_change_ev": -0.127, "largest_force_left_ev_per_angstrom": 0.059}, "structure_from_the_learned_potential": {"cubic_cell_side_angstrom": 10.56, "positions_angstrom": {"La": [[8.39, 4.019, 1.831], [4.538, 5.981, 6.862], [4.762, 3.698, 3.593]], "O": [[6.523, 6.943, 0.214], [4.439, 4.542, 9.142], [5.179, 8.269, 6.129], [10.053, 3.491, 10.393], [10.118, 9.384, 8.826], [5.794, 10.439, 4.256], [2.844, 10.273, 4.864], [4.221, 1.285, 6.621], [2.698, 5.481, 0.376], [6.43, 7.897, 2.668], [6.574, 7.582, 8.128], [2.341, 5.928, 8.334], [2.738, 5.178, 3.011], [7.19, 4.974, 7.242], [5.496, 2.142, 8.79], [7.747, 8.949, 9.887], [8.274, 0.247, 3.178], [9.588, 2.547, 2.942], [5.994, 5.474, 5.028], [1.853, 8.541, 9.691], [0.517, 0.467, 3.614], [0.609, 1.293, 9.27], [9.235, 2.915, 7.204], [6.082, 0.141, 1.683], [9.151, 0.181, 0.364], [9.141, 1.303, 5.295], [8.79, 6.505, 9.247], [6.53, 2.303, 3.162], [0.797, 5.579, 4.881], [0.046, 7.499, 6.54], [3.148, 7.04, 4.852], [1.539, 1.477, 6.228], [5.974, 10.291, 7.751], [3.124, 1.797, 3.271], [3.289, 4.539, 5.427], [7.983, 3.74, 5.0], [10.247, 7.699, 3.861], [10.004, 8.543, 1.409], [4.272, 8.432, 8.578], [8.371, 0.633, 8.313], [1.553, 1.816, 0.926], [1.524, 7.203, 1.989], [2.498, 9.95, 7.477], [9.625, 5.947, 1.944], [2.55, 10.058, 2.258], [8.69, 6.182, 5.309], [6.958, 3.864, 10.129], [1.965, 3.516, 9.422], [4.225, 7.036, 1.838], [6.149, 5.192, 2.185], [3.336, 0.006, 9.981], [4.701, 2.974, 0.685], [6.747, 1.96, 6.442]], "Si": [[7.444, 7.381, 9.482], [2.183, 0.482, 3.516], [7.461, 5.175, 5.657], [5.427, 3.378, 9.871], [5.644, 1.288, 7.424], [2.818, 4.868, 9.446], [6.587, 0.705, 3.153], [2.808, 0.536, 6.328], [2.401, 5.627, 4.61], [9.597, 1.167, 3.696], [10.22, 6.75, 5.186], [3.008, 9.396, 8.952], [10.462, 7.264, 2.293], [2.779, 6.251, 1.76], [5.548, 8.766, 7.599], [0.865, 2.588, 10.223], [8.221, 2.49, 6.012], [8.814, 10.175, 9.44], [5.873, 6.696, 1.725]], "Y": [[0.853, 10.196, 0.469], [4.574, 8.656, 4.066], [7.903, 9.24, 1.588], [8.589, 4.232, 8.8], [0.421, 7.338, 8.57], [10.397, 0.848, 7.352], [3.906, 1.045, 1.173]]}}, "structure_relaxed_by_dft": {"cubic_cell_side_angstrom": 10.56, "positions_angstrom": {"La": [[8.392, 4.032, 1.859], [4.529, 5.941, 6.837], [4.762, 3.668, 3.614]], "O": [[6.578, 6.95, 0.27], [4.415, 4.562, 9.107], [5.217, 8.257, 6.145], [10.064, 3.508, 10.398], [10.1, 9.414, 8.851], [5.799, 10.497, 4.247], [2.863, 10.278, 4.854], [4.235, 1.284, 6.598], [2.676, 5.45, 0.376], [6.386, 7.893, 2.71], [6.593, 7.586, 8.157], [2.266, 5.908, 8.348], [2.787, 5.171, 3.009], [7.232, 4.986, 7.237], [5.492, 2.174, 8.758], [7.751, 8.961, 9.914], [8.287, 0.247, 3.166], [9.611, 2.54, 2.911], [5.997, 5.418, 5.038], [1.855, 8.556, 9.661], [0.519, 0.478, 3.621], [0.557, 1.298, 9.271], [9.235, 2.881, 7.221], [6.102, 0.126, 1.676], [9.135, 0.188, 0.389], [9.142, 1.307, 5.284], [8.796, 6.509, 9.276], [6.564, 2.328, 3.094], [0.816, 5.623, 4.836], [0.004, 7.476, 6.549], [3.185, 7.029, 4.863], [1.551, 1.478, 6.224], [5.94, 10.288, 7.784], [3.14, 1.787, 3.263], [3.276, 4.534, 5.427], [7.997, 3.725, 5.009], [10.246, 7.745, 3.872], [10.029, 8.542, 1.407], [4.273, 8.398, 8.581], [8.351, 0.657, 8.35], [1.538, 1.783, 0.918], [1.525, 7.17, 2.012], [2.519, 9.952, 7.466], [9.604, 5.97, 1.992], [2.533, 10.06, 2.253], [8.695, 6.157, 5.249], [6.919, 3.912, 10.121], [1.981, 3.472, 9.433], [4.209, 7.044, 1.79], [6.116, 5.189, 2.2], [3.359, 0.02, 9.936], [4.676, 2.978, 0.655], [6.755, 1.952, 6.434]], "Si": [[7.458, 7.393, 9.52], [2.183, 0.484, 3.508], [7.477, 5.158, 5.65], [5.403, 3.396, 9.853], [5.649, 1.285, 7.415], [2.792, 4.851, 9.439], [6.602, 0.726, 3.119], [2.814, 0.542, 6.318], [2.418, 5.632, 4.592], [9.601, 1.178, 3.688], [10.214, 6.758, 5.169], [3.023, 9.394, 8.934], [10.47, 7.275, 2.314], [2.786, 6.228, 1.751], [5.558, 8.751, 7.627], [0.857, 2.577, 10.231], [8.234, 2.483, 6.018], [8.796, 10.204, 9.462], [5.851, 6.698, 1.754]], "Y": [[0.839, 10.208, 0.437], [4.6, 8.699, 4.096], [7.914, 9.223, 1.608], [8.578, 4.201, 8.818], [0.375, 7.35, 8.59], [10.394, 0.812, 7.358], [3.892, 1.042, 1.147]]}}, "run_times": ["a learned potential's quench at 7 K/ps in LAMMPS, 4 melts to a run, 4 runs (399 atoms): 2,894 to 4,632 s each on 4 vCPUs (AMD EPYC).", "a learned potential's quench of 6 small cells in LAMMPS (82 atoms): 246 s on 4 vCPUs (AMD EPYC).", "r²SCAN relaxation, 6 runs (82 atoms): 25 to 73 s each on 16 vCPUs (AMD EPYC, Intel Xeon).", "r²SCAN single point, 6 runs (82 atoms): 8 to 16 s each on 16 vCPUs (Intel Xeon).", "HSE06 single point, 6 runs (82 atoms): 26 to 38 s each on 16 vCPUs (Intel Xeon)."]}